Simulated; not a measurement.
{"material": "amorphous Si₉₄Al₆ oxynitride with 8% N", "family": "silicate, aluminate and oxynitride glasses", "design": {"Al": 6, "Mg": 0, "Sr": 0, "La": 0, "Y": 0, "Sc": 0, "Ta": 0, "Ti": 0, "nitrogen": 8}, "nominal_atomic_percent": {"Si": 32.48, "Al": 2.07, "O": 60.21, "N": 5.24}, "method": "One small cell of this glass, which a learned potential quenched from the melt. r²SCAN in the DFT code relaxed the atoms without spin, in a cell whose volume the potential had set, and HSE06 was run on the result. A gap lies between a cell's highest filled and lowest empty levels at Γ, so tail and defect states count. The formation energy is from the elements' crystals and O₂ and N₂ molecules, with no correction. The quench is many orders of magnitude faster than any real melt's, and the glass has no hydrogen or pores, so a deposited film may be denser or lighter. This composition may crystallise, unmix or lose nitrogen when it is really melted.", "check_against_measurements": "None of these values has been checked against measurements.", "atoms_in_the_cell": {"Al": 2, "N": 4, "O": 49, "Si": 26}, "shows_crystalline_order": false, "formation_energy_ev_per_atom": -2.73, "r2scan_gap_ev": 3.579, "hse06_gap_ev": 4.481, "relaxation": {"converged": true, "steps": 7, "energy_change_ev": -0.081, "largest_force_left_ev_per_angstrom": 0.05}, "structure_from_the_learned_potential": {"cubic_cell_side_angstrom": 10.559, "positions_angstrom": {"Al": [[7.942, 2.258, 3.883], [1.665, 3.926, 7.213]], "N": [[0.804, 5.823, 7.263], [0.901, 7.461, 4.356], [9.284, 6.623, 6.025], [7.625, 10.084, 9.519]], "O": [[7.087, 2.422, 0.906], [2.35, 9.167, 0.123], [3.286, 0.811, 4.15], [9.104, 6.296, 8.911], [1.491, 5.769, 10.004], [1.066, 1.025, 10.282], [7.084, 3.493, 4.647], [3.022, 7.371, 8.808], [4.425, 3.042, 0.797], [1.48, 0.448, 6.024], [5.0, 8.82, 9.981], [8.014, 10.331, 6.824], [2.386, 2.981, 5.66], [5.95, 7.545, 2.366], [9.031, 4.173, 7.352], [4.015, 9.391, 2.471], [1.713, 3.628, 0.97], [8.992, 2.63, 2.588], [9.783, 0.878, 8.414], [4.658, 4.361, 5.177], [7.498, 2.021, 8.144], [0.688, 8.506, 6.75], [5.49, 10.203, 7.973], [5.697, 10.046, 5.438], [7.736, 8.568, 4.936], [8.174, 8.577, 1.271], [6.418, 4.172, 7.127], [5.32, 1.124, 2.383], [5.343, 0.826, 10.305], [2.147, 5.177, 4.543], [3.485, 6.975, 3.369], [7.821, 0.656, 4.397], [1.7, 10.03, 8.446], [3.811, 7.192, 0.871], [8.263, 6.719, 3.271], [1.342, 5.944, 2.108], [0.844, 2.921, 8.342], [6.726, 6.057, 5.302], [7.593, 6.174, 0.72], [9.906, 5.043, 0.567], [3.981, 1.198, 6.585], [3.295, 3.375, 3.112], [10.248, 9.32, 10.266], [2.987, 4.767, 7.97], [2.815, 1.229, 1.713], [7.65, 4.303, 9.538], [9.571, 2.574, 10.407], [3.352, 9.25, 6.549], [8.883, 0.457, 1.187]], "Si": [[3.232, 4.031, 4.557], [1.917, 6.483, 3.55], [5.575, 1.885, 0.934], [1.159, 9.994, 9.959], [1.786, 9.647, 6.909], [8.02, 6.975, 4.882], [6.241, 4.524, 5.545], [9.601, 5.716, 7.454], [8.59, 5.443, 10.24], [3.522, 8.151, 10.166], [2.999, 2.86, 1.589], [0.378, 7.174, 5.858], [3.861, 0.416, 2.686], [4.647, 10.259, 6.632], [2.746, 1.326, 5.558], [8.222, 0.55, 8.205], [7.339, 10.052, 5.38], [8.678, 2.059, 1.114], [7.497, 7.256, 1.93], [8.74, 9.699, 0.257], [5.882, 10.091, 9.515], [0.082, 1.929, 9.341], [4.351, 7.794, 2.292], [7.63, 3.636, 8.059], [0.962, 5.09, 0.81], [2.136, 6.015, 8.543]]}}, "structure_relaxed_by_dft": {"cubic_cell_side_angstrom": 10.559, "positions_angstrom": {"Al": [[7.925, 2.235, 3.853], [1.678, 3.938, 7.219]], "N": [[0.808, 5.811, 7.261], [0.911, 7.458, 4.347], [9.288, 6.642, 6.024], [7.614, 10.098, 9.517]], "O": [[7.082, 2.383, 0.891], [2.336, 9.174, 0.107], [3.306, 0.794, 4.179], [9.146, 6.298, 8.933], [1.497, 5.754, 10.005], [1.033, 1.009, 10.28], [7.133, 3.462, 4.691], [3.007, 7.37, 8.801], [4.419, 3.034, 0.782], [1.471, 0.461, 6.03], [4.99, 8.803, 9.977], [8.004, 10.36, 6.808], [2.389, 2.98, 5.651], [5.944, 7.559, 2.339], [8.999, 4.206, 7.34], [4.018, 9.403, 2.461], [1.723, 3.619, 0.959], [8.98, 2.635, 2.566], [9.775, 0.86, 8.425], [4.694, 4.323, 5.155], [7.51, 2.041, 8.157], [0.687, 8.492, 6.768], [5.492, 10.23, 7.975], [5.688, 10.067, 5.443], [7.703, 8.557, 4.955], [8.139, 8.594, 1.249], [6.397, 4.171, 7.15], [5.311, 1.145, 2.395], [5.305, 0.785, 10.335], [2.192, 5.192, 4.58], [3.504, 6.991, 3.384], [7.817, 0.628, 4.349], [1.691, 10.043, 8.433], [3.775, 7.206, 0.875], [8.258, 6.749, 3.271], [1.394, 5.922, 2.119], [0.843, 2.915, 8.332], [6.752, 6.026, 5.306], [7.61, 6.181, 0.728], [9.915, 5.032, 0.597], [3.981, 1.219, 6.605], [3.305, 3.377, 3.1], [10.238, 9.291, 10.246], [2.995, 4.773, 7.978], [2.81, 1.229, 1.736], [7.662, 4.319, 9.551], [9.562, 2.58, 10.387], [3.347, 9.281, 6.547], [8.91, 0.454, 1.166]], "Si": [[3.256, 4.03, 4.547], [1.941, 6.484, 3.562], [5.561, 1.872, 0.931], [1.138, 9.985, 9.941], [1.777, 9.646, 6.9], [8.017, 6.974, 4.886], [6.265, 4.497, 5.561], [9.598, 5.733, 7.456], [8.612, 5.454, 10.252], [3.503, 8.15, 10.159], [2.999, 2.849, 1.582], [0.382, 7.179, 5.843], [3.861, 0.423, 2.7], [4.639, 10.279, 6.641], [2.747, 1.327, 5.576], [8.205, 0.556, 8.205], [7.324, 10.056, 5.372], [8.681, 2.047, 1.095], [7.494, 7.269, 1.927], [8.742, 9.698, 0.244], [5.874, 10.074, 9.519], [0.074, 1.92, 9.333], [4.343, 7.802, 2.283], [7.623, 3.654, 8.073], [0.975, 5.089, 0.816], [2.133, 6.01, 8.55]]}}, "run_times": ["a learned potential's quench at 7 K/ps in LAMMPS, 4 melts to a run, 4 runs (399 to 402 atoms): 3,633 to 4,667 s each on 4 vCPUs (AMD EPYC).", "a learned potential's quench of 6 small cells in LAMMPS (81 atoms): 297 s on 4 vCPUs (AMD EPYC).", "r²SCAN relaxation, 6 runs (81 atoms): 27 to 55 s each on 16 vCPUs (Intel Xeon).", "r²SCAN single point, 6 runs (81 atoms): 9 to 14 s each on 16 vCPUs (Intel Xeon).", "HSE06 single point, 6 runs (81 atoms): 18 to 41 s each on 16 vCPUs (Intel Xeon)."]}